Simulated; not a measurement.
{"reaction": "Si(CH3)2(N(CH3)2)2 + B(OH)(OSiH3)2 → Si(CH3)2(N(CH3)2)(OB(OSiH3)2) + HN(CH3)2", "site": "B(OH)(OSiH3)2 stands for boron's hydroxyl. The surface is silica.", "what": "Exchange. It breaks Si–N and H–O, and makes Si–O and H–N.", "about": "In area-selective deposition, unwanted growth often starts at a few sites or flaws of the surface that should stay bare. This is one first reaction at such a site, of a precursor, a fragment of one, an inhibitor, a co-reactant or a by-product. The second reactant is a small molecule that stands for one site of a surface, and its other groups only cap the bonds that would go on into the solid. It's free in the gas, so it lacks the solid's stiffness, crowding and neighbouring sites, and a cap that bends round and binds can set a value or a trend. Each molecule is taken as a monomer, though some dimerise, as many of Al's do. The entropies and rates are those of two free molecules, so they don't give a chance of sticking to a surface. The reaction was listed by rule, so the same pair may react faster in another way, and its molecules may never have been made. A complex may be held by a cap, and needn't be the lowest. Formulas show which atoms were joined at the start, and no multiple bonds.", "method": {"program": "PySCF 2.15.1, in Gaussian basis sets with density fitting. Elements beyond Kr have scalar-relativistic core potentials, and lighter ones no relativity.", "search": "The learned potential OrbMol-v2 searched each molecule's shapes, conformers and spins. It sought the path from random guesses with the bonds half made, and by drawing the free molecules together, and followed each saddle down on both sides. Isomers of one complex are taken to interconvert freely.", "structures": "The lowest few forms of each molecule and the lowest path's saddles were relaxed in ωB97X-D3(BJ), in def2-TZVP with def2-SVP on C and H. So were that path's intermediates, and the reactants' complex and the deepest one where the potential binds them by over 34 kJ/mol, in one whole spin. That functional also gave the harmonic vibrations (by finite differences), the dipoles, the Mayer bond orders and the Hirshfeld charges, whose free atoms are spherical, spin-restricted Hartree–Fock ones.", "energies": "Single points on those structures in def2-TZVPD, with no counterpoise correction. ωB97M-V is the main method, and each molecule has the spin that is lowest in it. Open shells are unrestricted, and so is a singlet saddle, pair's complex or molecule with a partly filled d shell, where ωB97X-D3(BJ) finds that lower. Those states were tested for stability only in that functional, from which the others start. The d⁰ molecules of Cr, Ru and Os were tested too, unless a doubt says otherwise, but are taken as open shells only where all four functionals prefer that by 8 kJ/mol or more, since exact exchange favours it. Other singlet molecules are restricted and untested. r²SCAN has no exact exchange, and usually puts barriers too low. Spin–orbit coupling is left out, but for the levels of free O, OH and halogen atoms, which are from separate first-order PBE0 runs in our DFT code.", "thermal_terms": "Ideal gases at 1 bar, of rigid rotors with unscaled harmonic vibrations, each in one conformer. The entropy of modes under about 100 cm⁻¹ is damped by Grimme's formula. All the methods share these terms.", "rates": "Transition-state theory from the free reactants over each saddle, with Eckart's tunnelling. That is in series with their meeting, as hard spheres 5 Å across, and with the products' parting, by detailed balance with such a meeting (or for a single product, with its falling apart at kT/h). They're forward rates, in the limit of high pressure, with any complex in a steady state. An error of 10 kJ/mol changes one eightfold at 300 °C. The shared entropies' error can be tenfold too, and isn't in the spread."}, "known_errors": ["Against measurements on small molecules, ωB97M-V missed three of our five marks. Its reaction enthalpies are off by 7 kJ/mol on average (8%) in 27 cases with no transition metal, which passed, and by 20 (24%) in 14 with one, which missed. Its 16 rates of abstraction are off threefold on average, which passed. Its 12 other rates are off twentyfold, and their changes between like cases by 106%, which missed. The worst are its only two of transition metals: Ti(NMe2)4 with NH3 is ten million times too slow, for no known reason, and Fe(CO)4 with H2, which changes spin, 20,000 times too fast. Its 20 activation energies are off by 7 kJ/mol (42%), which missed. In that order CCSD(T), which lacks that Ti case, is off by 6%, 16%, elevenfold, eightfold and 21%. Four more cases have no calculated rate. Nearly all the rates are of silanes and germanes, and none is of Mo, W, Ru, Rh or Ir, nor of an exchange between centres, a silylation, an addition to an oxo or a transfer of O.", "In 47 random cases with a rate, most of them small, a separate search from other random starts gave one over ten times higher in 1 (2%), by 300,000 times, and over ten times lower in 2.", "DFT refines only the potential's lowest saddle for a stage, unless that fails. ", "No site's model was checked against a measurement on a surface. So a small difference between two sites may be chance."], "molecules": {"Si(CH3)2(N(CH3)2)2": {"spin": "singlet", "reacting_bonds": ["Si–N 1.73 Å, order 1.09"], "charges_e": ["Si +0.43"], "dipole_D": 0.1, "symmetry_number": 2}, "B(OH)(OSiH3)2": {"spin": "singlet", "reacting_bonds": ["H–O 0.96 Å, order 0.91"], "dipole_D": 0.68, "symmetry_number": 1}, "Si(CH3)2(N(CH3)2)(OB(OSiH3)2)": {"spin": "singlet", "reacting_bonds": ["Si–O 1.68 Å, order 1.00"], "charges_e": ["Si +0.47"], "dipole_D": 1.04, "symmetry_number": 1}, "HN(CH3)2": {"spin": "singlet", "reacting_bonds": ["H–N 1.01 Å, order 0.98"], "dipole_D": 1.07, "symmetry_number": 1}}, "reaction_enthalpy_at_298_K_kJ_mol": {"ωB97M-V": -59.3, "PW6B95-D3(BJ)": -60.7, "PBE0-D3(BJ)": -55.5, "r²SCAN-D4": -60.4, "range": "5.2 kJ/mol, 9% of their mean size", "signs": "agree"}, "of_which_zero_point_kJ_mol": 2.0, "reaction_entropy_at_298_K_J_mol_K": -5.8, "ωB97M-V_reaction_free_energy_at_1_bar_kJ_mol": {"100 °C": -56.8, "200 °C": -55.7, "300 °C": -54.5, "400 °C": -53.1}, "paths": [{"whole_spin": "singlet", "tries": 224, "path": "The lowest found. A lower one may exist.", "stages": [{"imaginary_mode_cm-1": "128i", "enthalpy_over_the_free_reactants_at_298_K_kJ_mol": {"ωB97M-V": 39.1, "PW6B95-D3(BJ)": 41.8, "PBE0-D3(BJ)": 45.8, "r²SCAN-D4": 40.7, "range": "6.7 kJ/mol, 16% of their mean size", "signs": "agree"}, "of_which_zero_point_kJ_mol": 11.7, "entropy_at_298_K_J_mol_K": -204.0, "parting": ["Si–N 1.90 Å, order 0.72", "H–O 1.88 Å, order 0.03"], "forming": ["Si–O 2.54 Å, order 0.16", "H–N 1.03 Å, order 0.87"], "charge_on_the_first_reactants_atoms_e": 0.46, "structure_Å": "C 0.00 0.00 0.00; H 0.40 0.95 0.39; H -0.93 0.21 -0.55; H 0.73 -0.46 -0.68; N -0.29 -0.92 1.12; C 0.93 -1.26 1.89; H 1.48 -0.34 2.14; H 0.62 -1.77 2.81; H 1.57 -1.92 1.29; Si -1.30 -2.45 0.62; C -1.05 -3.90 1.75; H -0.06 -3.92 2.23; H -1.80 -3.86 2.54; H -1.15 -4.83 1.16; C -3.03 -1.92 0.19; H -3.36 -2.34 -0.77; H -3.70 -2.27 0.98; H -3.13 -0.82 0.15; N -0.52 -2.87 -0.88; C -0.86 -2.32 -2.17; H -1.05 -3.12 -2.91; H -0.04 -1.69 -2.58; H -1.76 -1.69 -2.11; C 0.69 -3.67 -0.93; H 0.59 -4.49 -1.67; H 1.58 -3.07 -1.22; H 0.90 -4.14 0.04; O -2.07 -1.53 2.85; H -0.94 -0.48 1.78; B -2.75 -0.43 3.05; O -2.40 0.79 2.38; Si -3.22 2.21 2.55; H -2.53 3.19 1.68; H -4.63 2.09 2.09; H -3.19 2.71 3.95; O -3.87 -0.31 3.88; Si -4.40 -1.68 4.64; H -3.39 -2.23 5.58; H -5.61 -1.30 5.41; H -4.79 -2.73 3.66"}], "lowest_complexes_found": [{"what": "the products' complex", "enthalpy_over_the_free_reactants_at_298_K_kJ_mol": {"ωB97M-V": -125.7, "PW6B95-D3(BJ)": -116.4, "PBE0-D3(BJ)": -121.8, "r²SCAN-D4": -126.5, "range": "10.1 kJ/mol, 8% of their mean size", "signs": "agree"}, "entropy_at_298_K_J_mol_K": -212.7, "parting": ["Si–N 3.34 Å, order 0.00", "H–O 2.50 Å, order 0.00"], "forming": ["Si–O 1.64 Å, order 1.17", "H–N 1.03 Å, order 0.89"], "other_bonds_between_the_two": ["N–B 1.67 Å, order 0.76"], "charge_on_the_first_reactants_atoms_e": 0.45}, {"what": "the reactants' complex", "enthalpy_over_the_free_reactants_at_298_K_kJ_mol": {"ωB97M-V": -41.0, "PW6B95-D3(BJ)": -35.7, "PBE0-D3(BJ)": -42.0, "r²SCAN-D4": -43.6, "range": "7.9 kJ/mol, 19% of their mean size", "signs": "agree"}, "entropy_at_298_K_J_mol_K": -179.9, "parting": ["Si–N 1.77 Å, order 0.91", "H–O 1.00 Å, order 0.84"], "forming": ["Si–O 3.84 Å, order 0.00", "H–N 1.76 Å, order 0.12"], "charge_on_the_first_reactants_atoms_e": 0.14}]}], "rates": {"°C": [100, 200, 300, 400], "log10_rate_constant_cm3_per_molecule_and_s": {"ωB97M-V": [-22.6, -21.3, -20.5, -19.9], "PW6B95-D3(BJ)": [-23.0, -21.6, -20.7, -20.1], "PBE0-D3(BJ)": [-23.5, -22.1, -21.1, -20.4], "r²SCAN-D4": [-22.8, -21.5, -20.6, -20.0], "range": [0.9, 0.8, 0.6, 0.5]}, "ωB97M-V_log10_chance_per_collision": [-13.0, -11.8, -11.0, -10.4], "ωB97M-V_limited_at_300_°C_by": "a saddle", "ωB97M-V_tunnelling_factor_at_the_highest_saddle": [1.0, 1.0, 1.0, 1.0]}, "doubts": ["Some of these results are doubtful; see the notes after them."], "notes_on_the_results": {"doubts": ["On the potential the singlet saddle's descent towards the products stops in a strained form, about 70 kJ/mol over them. The way between the two wasn't sought, so the barrier may be higher."]}, "run_times": ["search over shapes, conformers and spins, with the learned potential OrbMol-v2, 2 runs (27 to 30 atoms): 131 to 253 s each on 16 vCPUs (AMD EPYC).", "ωB97X-D3(BJ) relaxations and vibrations, and single points in four functionals, in PySCF, 2 runs (13 to 27 atoms): 347 to 2,065 s each on 8 vCPUs (AMD EPYC).", "search over shapes, conformers and spins, with the learned potential OrbMol-v2, 2 runs (10 to 13 atoms): 25 to 47 s each on 4 vCPUs (AMD EPYC).", "ωB97X-D3(BJ) relaxations and vibrations, and single points in four functionals, in PySCF (30 atoms): 5,156 s on 16 vCPUs (AMD EPYC).", "ωB97X-D3(BJ) relaxations and vibrations, and single points in four functionals, in PySCF (10 atoms): 95 s on 4 vCPUs (AMD EPYC).", "search for a reaction's path, with the learned potential OrbMol-v2, 2 runs (40 atoms): 1,529 to 3,050 s each on 16 vCPUs (AMD EPYC, Intel Xeon).", "ωB97X-D3(BJ) saddle search and vibrations, and single points in four functionals, in PySCF (40 atoms): 7,100 s on 32 vCPUs (AMD EPYC).", "ωB97X-D3(BJ) relaxation of a complex, its vibrations, and single points in four functionals, in PySCF, 2 runs (40 atoms): 6,308 to 7,547 s each on 32 vCPUs (AMD EPYC, Intel Xeon)."]}